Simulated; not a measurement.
{"formula": "FrNaHgTe2", "space_group": "Cmme", "property": "Bader charges", "method": {"name": "r²SCAN+rVV10, with Bader's analysis of the density", "program": "our DFT code", "known_error": "In our tests on over 100 crystals, our DFT code's and VASP's mean charges of an element differed by 0.01 e in the median, and by about 0.3 e at most, in perchlorates, where our DFT code's match a calculation with all the electrons."}, "notes": ["A Bader charge is not an oxidation state: in a salt it's usually smaller, and in an alloy it also counts how the atoms share the space.", "Our own script averages the atoms' charges, and gives any maximum of the density on a bond between two like atoms of a non-metal or metalloid to those atoms.", "The values leave out spin–orbit coupling.", "The remaining notes are on the crystal's structure and ground state.", "Nearly all the compounds of Fr from which the hull is built are copies of like elements' compounds, so a missing competing phase is likelier than usual.", "The gap in r²SCAN+rVV10 is typically 20 to 30% too narrow, by our tests.", "With spin–orbit coupling a gap in r²SCAN+rVV10 is usually too narrow, so it needn't be nearer the real one than the gap without."], "structure": {"cell": {"a": 7.027, "b": 16.18, "c": 6.942}, "sites": [["Fr", "4g", 0, 0.25, 0.2658], ["Na", "4a", 0.25, 0, 0], ["Hg", "4d", 0, 0, 0.5], ["Te", "8m", 0, 0.1195, 0.7571]], "relaxed_in": "r²SCAN+rVV10", "starting_structure": "a guess, made by putting other elements into another crystal's structure, with its cell estimated from like compounds, by learned potentials and a fit to DFT's volumes"}, "values": {"mean_charges_e": {"Fr": 0.79, "Na": 0.82, "Hg": 0.04, "Te": -0.82}, "mean_basin_volumes_Å3": {"Fr": 46.2, "Na": 10.8, "Hg": 33.2, "Te": 53.6}}, "ground_state": {"method": "r²SCAN+rVV10", "program": "our DFT code", "energy_above_hull_meV_per_atom": 0, "magnetic_order": "none"}, "run_times": {"this_property": ["Our DFT code, r²SCAN+rVV10 single point with Bader charges (10 atoms, 120 k-points): 79 s on 4 vCPUs (Intel Xeon)."]}}